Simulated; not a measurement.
{"material": "Pm-3m LaMg(110) on F-43m BP(110)", "family": "metals on semiconductors and insulators", "design": {"substrate": "BP", "film": "LaMg", "fit": 1}, "method": "One abrupt interface between two stoichiometric slabs in vacuum, at 0 K, with the film strained to the substrate. Indices are on the axes of each space group's standard setting. Each crystal was relaxed beforehand in r²SCAN+rVV10 in VASP. The learned potential PET-MAD ranked its faces and endings, and with D3 chose the arrangement, and but for magnetic metals and some other magnets set the film's thinning and inner displacements and each slab's far face, which DFT holds as they are. r²SCAN+rVV10 in our DFT code (PAW, 480 eV, dipole correction) relaxed up to 6 Å on each side of the interface, and the same atoms of each slab alone, for up to three pairs of endings. The values are those of the pair with the highest work of separation less the cost of its two cuts, which is the potential's less what the bare slabs gain in DFT. Band edges are those of the unstrained bulk crystals in HSE06, plus any spin–orbit shift from r²SCAN in VASP, lined up by the atoms' potentials in each slab's middle, and followed to the interface along any field there.", "check_against_measurements": {"summary": "The barriers were compared with published measurements on 249 pairs, whatever face was measured and with a pair's two barriers related by its measured gap, and were 0.45 eV off for electrons and 0.53 for holes (root mean square), with the largest misses on wide gaps. Their differences between two substrates under one metal beat predicting none, though for electrons only narrowly without the gaps of over 5 eV, but those between two metals on one substrate didn't: they were 0.44 eV off against 0.38, though 70% of those measured at 0.2 eV or more had the right sign. The works were compared with those of 62 pairs, mostly from liquid drops on ceramics or glass and then raised by 28% (the median by which the solid metals' calculated surface energies exceed their liquids' measured surface tensions), and were 0.76 J/m² too high on average, most of all on nitrides, SiC and diamond, and their differences were worse than predicting none (1.04 against 0.54 J/m²). The dipole is unchecked. Where two metals' barriers were calculated to differ by 0.65 eV or more, the measured difference was typically a third of that, so a ranking of metals is the calculation's, and may not hold in real contacts. The 25 electron barriers that were calculated at 0.6 eV or less, with 1.5 eV or more for holes, were 0.5 eV too low on average. About a fifth of the library was added after this comparison: most of its magnets, ordered alloys and semimetals, every crystal of over 24 atoms, and those with Pr, Nd or a noble gas. Eleven electron barriers with those metals, seven of them Cr's, were then 0.77 eV off, or 0.43 without Cr on BN, which was 2.2 eV too low. Three more were stopped unfinished.", "properties": {"electron barrier": {"bar": "missed, with an error in a change of substrate of 0.63 eV, against a bar of 0.40 and 1.31 for predicting no change", "least_change_taken_as_resolved": "0.65 eV"}, "hole barrier": {"bar": "missed, with an error in a change of substrate of 0.80 eV, against a bar of 0.40 and 1.71 for predicting no change", "least_change_taken_as_resolved": "0.8 eV"}}, "failed": {"a barrier's change between two metals on one substrate": "an error of 0.44 eV, against a bar of 0.40 and 0.38 for predicting no change", "work of separation": "an error in a change of 1.04 J/m², against a bar of 0.45 and 0.54 for predicting no change"}}, "known_limit": "Against measurements of liquid metals on crystals with a gap, this method's works of separation did worse than predicting no change. They are those of ideal, clean faces, and can be many times the measured ones, above all on diamond, SiC and nitrides. Our DFT code often warns that a k-mesh, which is shifted off Γ, lacks the crystal's symmetry. For 107 bulk crystals with that warning, the HSE06 gaps were within 0.1 eV of VASP's. Its effect on the slabs is untested.", "warnings": ["Nothing tests how far the two crystals would react in time, or whether this interface could be grown. Other faces, endings or oxygen contents can give very different values."], "substrate": {"formula": "BP", "space_group": "F-43m", "lattice_lengths_A": [4.527, 4.527, 4.527], "face": "(110)", "cells_in_the_ending": 1, "outer_planes_before_relaxing": "BP, BP at 1.6 Å", "on_the_relaxed_bare_face": "each element's outermost atom lies at a depth of 0.0 Å for P and 0.5 Å for B", "hse06_gap_eV": 1.95, "r2scan_rvv10_gap_without_spin_orbit_coupling_eV": 1.38, "spin_orbit_coupling_included": false, "bare_ionisation_energy_eV": 6.09, "bare_electron_affinity_eV": 4.14}, "film": {"formula": "LaMg", "space_group": "Pm-3m", "lattice_lengths_A": [3.963, 3.963, 3.963], "face": "(110)", "cells_in_the_ending": 1, "outer_planes_before_relaxing": "LaMg, LaMg at 2.8 Å", "on_the_relaxed_bare_face": "each element's outermost atom lies at a depth of 0.0 Å for Mg and 0.1 Å for La", "note": "The lattice lengths are the unstrained crystal's, and the bare levels the strained film's.", "bare_work_function_eV": 3.39}, "fit": "2 cells of LaMg(110) on 3 of BP(110), with [1-10] along [1-1-2], in 43.5 Å² and 104 atoms; the film is strained by −1.1% and −1.1% in the plane and +0.8% along its normal", "values": {"electron_barrier_eV": 1.31, "hole_barrier_eV": 0.64, "work_of_separation_J_per_m2": 2.41, "shortest_distance_across_A": 2.35, "interface_dipole_eV": -2.05}, "standard_errors": {}, "definitions": {"electron_barrier_eV": "The substrate's conduction edge less the Fermi level.", "hole_barrier_eV": "The Fermi level less the substrate's valence edge.", "work_of_separation_J_per_m2": "The energy to part the interface into two relaxed slabs, with the film still strained.", "shortest_distance_across_A": "The shortest distance between an atom of the substrate and one of the film.", "interface_dipole_eV": "How far joining raises the film's levels against the substrate's, from where a common vacuum level puts them."}, "search": ["the learned potential PET-MAD, with D3's dispersion, relaxed 32 placings, and has a work of separation of 2.42 J/m² for this one", "BP ends, before relaxing and in one cell of its face, in BP, BP at 1.6 Å", "LaMg ends, before relaxing and in one cell of its face, in LaMg, LaMg at 2.8 Å"], "other_endings": [], "bonding": "shortest distance across 2.35 Å (Mg–B, the film's atom first); contacts within 1.17 times their covalent radii and 0.7 Å of both atoms' shortest: Mg–B 4.6 per nm² at 2.35–2.48 Å, La–B 4.6 per nm² at 2.49–2.77 Å, Mg–P 6.9 per nm² at 2.68–2.90 Å, La–P 6.9 per nm² at 2.87–3.17 Å", "structure": {"cell_A": [[3.201, 4.527, 0.0], [-6.402, 4.527, 0.0], [0.0, 0.0, 48.0]], "symbols": "B P B P B P B P B P B P B P B P B P B P B P B P B P B P B P B P B P B P B P B P B P B P B P B P B P B P B P B P B P B P B P B P B P B P B P B P B P B P B P B P B P B P La Mg La Mg La Mg La Mg La Mg La Mg La Mg La Mg La Mg La Mg", "substrate_atoms": 84, "positions_from_the_learned_potential_A": [[-1.6, 6.56, 7.32], [-3.2, 5.61, 6.85], [-3.2, 4.53, 8.57], [-4.8, 3.43, 8.59], [-1.6, 6.79, 10.2], [-3.2, 5.66, 10.19], [-3.2, 4.53, 11.8], [-1.6, 7.92, 11.8], [-1.6, 6.79, 13.4], [-3.2, 5.66, 13.4], [-3.2, 4.53, 15.0], [-4.8, 3.4, 15.0], [-1.6, 6.79, 16.6], [-3.2, 5.66, 16.6], [-3.2, 4.53, 18.2], [-4.8, 3.4, 18.2], [-1.6, 6.79, 19.8], [-3.2, 5.66, 19.8], [-3.2, 4.53, 21.4], [-4.8, 3.4, 21.4], [-1.6, 6.78, 22.99], [-3.2, 5.66, 23.0], [-3.21, 4.52, 24.61], [-1.61, 7.91, 24.59], [-1.61, 6.75, 26.18], [-3.21, 5.63, 26.24], [-3.23, 4.52, 27.83], [-1.63, 7.9, 27.8], [-4.8, 6.56, 7.32], [0.0, 1.09, 6.85], [0.0, 0.0, 8.57], [1.6, 3.43, 8.59], [-4.8, 6.79, 10.2], [0.0, 1.13, 10.19], [0.0, 0.0, 11.8], [1.6, 3.4, 11.8], [1.6, 2.26, 13.4], [-0.0, 1.13, 13.4], [0.0, 0.0, 15.0], [1.6, 3.4, 15.0], [1.6, 2.26, 16.6], [-0.0, 1.13, 16.6], [0.0, 0.0, 18.2], [1.6, 3.4, 18.2], [1.6, 2.26, 19.8], [-0.0, 1.13, 19.8], [0.0, 0.0, 21.4], [1.6, 3.4, 21.4], [1.6, 2.26, 23.0], [-0.0, 1.14, 22.98], [-3.21, 9.04, 24.55], [1.6, 3.39, 24.6], [-4.81, 6.75, 26.19], [-0.02, 1.14, 26.15], [-3.23, 8.88, 27.49], [1.57, 3.37, 27.86], [-1.6, 2.03, 7.32], [0.0, 5.61, 6.85], [0.0, 4.53, 8.57], [-1.6, 3.43, 8.59], [-1.6, 2.26, 10.2], [0.0, 5.66, 10.19], [-0.0, 4.53, 11.8], [-1.6, 3.4, 11.8], [-1.6, 2.26, 13.4], [-0.0, 5.66, 13.4], [-0.0, 4.53, 15.0], [-1.6, 3.4, 15.0], [-1.6, 2.26, 16.6], [-0.0, 5.66, 16.6], [-0.0, 4.53, 18.2], [-1.6, 3.4, 18.2], [-1.6, 2.26, 19.8], [-0.0, 5.66, 19.8], [-0.0, 4.53, 21.4], [-1.6, 3.4, 21.4], [-1.6, 2.27, 23.0], [0.01, 5.66, 23.0], [0.01, 4.54, 24.6], [-1.6, 3.41, 24.6], [-1.59, 2.29, 26.19], [0.02, 5.69, 26.22], [0.04, 4.59, 27.77], [-1.54, 3.43, 27.84], [0.02, 0.76, 41.15], [0.02, 4.16, 41.13], [1.62, 3.03, 38.41], [-1.58, 1.9, 38.44], [0.02, 0.76, 35.61], [0.02, 4.16, 35.61], [1.66, 2.99, 32.8], [-1.48, 1.79, 32.74], [0.16, 1.01, 29.67], [0.03, 4.3, 30.11], [-3.18, 3.03, 41.15], [-3.18, 6.42, 41.13], [-1.58, 5.29, 38.41], [-4.78, 4.16, 38.44], [-3.18, 3.02, 35.61], [-3.18, 6.42, 35.61], [-1.6, 5.3, 32.91], [-4.89, 4.22, 32.79], [-3.17, 3.05, 30.17], [-2.99, 6.35, 29.61]], "relaxed_positions_A": [[-1.6, 6.56, 7.32], [-3.2, 5.61, 6.85], [-3.2, 4.53, 8.57], [-4.8, 3.43, 8.59], [-1.6, 6.79, 10.2], [-3.2, 5.66, 10.19], [-3.2, 4.53, 11.8], [-1.6, 7.92, 11.8], [-1.6, 6.79, 13.4], [-3.2, 5.66, 13.4], [-3.2, 4.53, 15.0], [-4.8, 3.4, 15.0], [-1.6, 6.79, 16.6], [-3.2, 5.66, 16.6], [-3.2, 4.53, 18.2], [-4.8, 3.4, 18.2], [-1.6, 6.79, 19.8], [-3.2, 5.66, 19.8], [-3.2, 4.53, 21.4], [-4.8, 3.4, 21.4], [-1.6, 6.79, 23.0], [-3.21, 5.66, 23.01], [-3.21, 4.52, 24.62], [-1.61, 7.91, 24.6], [-1.62, 6.76, 26.19], [-3.21, 5.63, 26.25], [-3.23, 4.51, 27.85], [-1.62, 7.9, 27.8], [-4.8, 6.56, 7.32], [0.0, 1.09, 6.85], [0.0, 0.0, 8.57], [1.6, 3.43, 8.59], [-4.8, 6.79, 10.2], [0.0, 1.13, 10.19], [0.0, 0.0, 11.8], [1.6, 3.4, 11.8], [1.6, 2.26, 13.4], [0.0, 1.13, 13.4], [0.0, 0.0, 15.0], [1.6, 3.4, 15.0], [1.6, 2.26, 16.6], [0.0, 1.13, 16.6], [0.0, 0.0, 18.2], [1.6, 3.4, 18.2], [1.6, 2.26, 19.8], [0.0, 1.13, 19.8], [0.0, 0.0, 21.4], [1.6, 3.4, 21.4], [1.6, 2.26, 23.0], [-0.01, 1.13, 22.99], [-3.21, 9.05, 24.57], [1.59, 3.39, 24.62], [-4.81, 6.76, 26.22], [-0.03, 1.14, 26.16], [-3.24, 8.91, 27.56], [1.56, 3.39, 27.89], [-1.6, 2.03, 7.32], [0.0, 5.61, 6.85], [0.0, 4.53, 8.57], [-1.6, 3.43, 8.59], [-1.6, 2.26, 10.2], [0.0, 5.66, 10.19], [0.0, 4.53, 11.8], [-1.6, 3.4, 11.8], [-1.6, 2.26, 13.4], [0.0, 5.66, 13.4], [0.0, 4.53, 15.0], [-1.6, 3.4, 15.0], [-1.6, 2.26, 16.6], [0.0, 5.66, 16.6], [0.0, 4.53, 18.2], [-1.6, 3.4, 18.2], [-1.6, 2.26, 19.8], [0.0, 5.66, 19.8], [0.0, 4.53, 21.4], [-1.6, 3.4, 21.4], [-1.6, 2.27, 23.0], [0.0, 5.66, 23.0], [0.0, 4.54, 24.61], [-1.6, 3.41, 24.61], [-1.6, 2.29, 26.2], [0.01, 5.7, 26.22], [0.01, 4.59, 27.77], [-1.54, 3.42, 27.84], [0.08, 0.73, 41.23], [0.09, 4.13, 41.21], [1.69, 3.0, 38.49], [-1.51, 1.86, 38.52], [0.09, 0.73, 35.69], [0.09, 4.12, 35.69], [1.69, 2.88, 32.77], [-1.46, 1.72, 32.84], [0.28, 0.97, 29.75], [0.03, 4.34, 30.1], [-3.12, 2.99, 41.23], [-3.12, 6.39, 41.21], [-1.51, 5.26, 38.49], [-4.71, 4.13, 38.52], [-3.12, 2.99, 35.69], [-3.12, 6.39, 35.69], [-1.6, 5.22, 32.91], [-4.84, 4.14, 32.9], [-3.12, 3.04, 30.2], [-2.81, 6.26, 29.55]], "largest_force_eV_per_A": 0.027}, "run_times": ["structure search with the learned potential PET-MAD and D3 (104 atoms): 270 s on 16 vCPUs (AMD EPYC).", "r²SCAN+rVV10 potentials and edges of a bulk crystal in our DFT code (2 atoms): 6 s on 16 vCPUs (Intel Xeon).", "HSE06 band edges of a bulk crystal in our DFT code (2 atoms): 7 s on 16 vCPUs (Intel Xeon).", "r²SCAN+rVV10 relaxation of a slab in our DFT code, 3 runs (20 to 104 atoms): 23 to 180 s each on 16 vCPUs (AMD EPYC, Intel Xeon).", "r²SCAN+rVV10 single point of a slab in our DFT code, 3 runs (20 to 104 atoms): 17 to 119 s each on 16 vCPUs (AMD EPYC)."]}